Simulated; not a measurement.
{"material": "Fm-3m PbS(100) on Pm-3m Ca₃SnO(100)", "family": "junctions of semiconductors and insulators", "design": {"substrate": "Ca3SnO", "film": "PbS", "fit": 1}, "method": "One abrupt interface between two stoichiometric slabs in vacuum, at 0 K, with the film strained to the substrate. Indices are on the axes of each space group's standard setting. Each crystal was relaxed beforehand in r²SCAN+rVV10 in VASP. The learned potential PET-MAD ranked its faces and endings, and with D3 chose the arrangement, and but for magnetic metals and some other magnets set the film's thinning and inner displacements and each slab's far face, which DFT holds as they are. r²SCAN+rVV10 in our DFT code (PAW, 480 eV, dipole correction) relaxed up to 6 Å on each side of the interface, and the same atoms of each slab alone, for up to three pairs of endings. The values are those of the pair with the highest work of separation less the cost of its two cuts, which is the potential's less what the bare slabs gain in DFT. Band edges are those of the unstrained bulk crystals in HSE06, plus any spin–orbit shift, lined up by the atoms' potentials in each slab's middle, and followed to the interface along any field there. The spin–orbit shifts of Ca₃SnO and PbS are HSE06's own, on that build. They're how far the whole zone's edges move, against the mean potential, when the coupling is turned on.", "check_against_measurements": {"summary": "The valence offsets were compared with published measurements on 103 pairs, whatever face was measured, and the conduction offsets on 40, many of them derived from measured gaps. They were 0.91 and 0.93 eV off (root mean square). Half of the valence offsets were within 0.38 eV, but 19 missed by over 1 eV, and the worst by 3.9 eV. Sorted afterwards, those with a face that is said to be made neutral by a partly filled plane, or with a warning of a field, did no better than predicting no change, and those with a gap of over 6 eV were about 1.2 eV off. The work and the dipole are unchecked. About a fifth of the library was added after this comparison: most of its magnets, ordered alloys and semimetals, every crystal of over 24 atoms, and those with Pr, Nd or a noble gas.", "properties": {"valence offset": {"bar": "missed, with a mean error in a change of 0.92 eV, against a bar of 0.35 and 1.76 for predicting no change", "least_change_taken_as_resolved": "0.95 eV"}, "conduction offset": {"bar": "missed, with a mean error in a change of 0.70 eV, against a bar of 0.35 and 1.42 for predicting no change", "least_change_taken_as_resolved": "0.95 eV"}}}, "known_limit": "Our DFT code often warns that a k-mesh, which is shifted off Γ, lacks the crystal's symmetry. For 107 bulk crystals with that warning, the HSE06 gaps were within 0.1 eV of VASP's. Its effect on the slabs is untested.", "warnings": ["Nothing tests how far the two crystals would react in time, or whether this interface could be grown. Other faces, endings or oxygen contents can give very different values."], "caution": "Some of these results are doubtful; see the notes after them.", "substrate": {"formula": "Ca3SnO", "space_group": "Pm-3m", "lattice_lengths_A": [4.809, 4.809, 4.809], "face": "(100)", "cells_in_the_ending": 2, "outer_planes_before_relaxing": "Ca₂O, Ca₂Sn₂ at 2.4 Å", "on_the_relaxed_bare_face": "each element's outermost atom lies at a depth of 0.0 Å for O, 0.0 Å for Ca and 2.1 Å for Sn", "hse06_gap_eV": 0.19, "r2scan_rvv10_gap_without_spin_orbit_coupling_eV": 0.12, "spin_orbit_coupling_included": true, "bare_ionisation_energy_eV": 1.52, "bare_electron_affinity_eV": 1.33}, "film": {"formula": "PbS", "space_group": "Fm-3m", "lattice_lengths_A": [5.944, 5.944, 5.944], "face": "(100)", "cells_in_the_ending": 1, "outer_planes_before_relaxing": "PbS, PbS at 3.0 Å", "on_the_relaxed_bare_face": "each element's outermost atom lies at a depth of 0.0 Å for Pb and 0.0 Å for S", "note": "The lattice lengths are the unstrained crystal's, and the bare levels the strained film's.", "hse06_gap_eV": 0.3, "r2scan_rvv10_gap_without_spin_orbit_coupling_eV": 0.59, "spin_orbit_coupling_included": true, "bare_ionisation_energy_eV": 4.52, "bare_electron_affinity_eV": 4.21}, "fit": "5 cells of PbS(100) on 4 of Ca₃SnO(100), with [031] along [001], in 92.5 Å² and 180 atoms; the film is strained by +2.3% and +2.3% in the plane and −0.5% along its normal", "values": {"valence_offset_eV": null, "conduction_offset_eV": null, "work_of_separation_J_per_m2": 0.79, "shortest_distance_across_A": 2.38, "interface_dipole_eV": null, "alignment": null}, "standard_errors": {"valence_offset_eV": null, "conduction_offset_eV": null, "interface_dipole_eV": null}, "definitions": {"valence_offset_eV": "The film's valence edge less the substrate's.", "conduction_offset_eV": "The film's conduction edge less the substrate's.", "work_of_separation_J_per_m2": "The energy to part the interface into two relaxed slabs, with the film still strained.", "shortest_distance_across_A": "The shortest distance between an atom of the substrate and one of the film.", "interface_dipole_eV": "How far joining raises the film's levels against the substrate's, from where a common vacuum level puts them.", "standard_errors": "Rough allowances for tied endings, a field in a slab, charge in r²SCAN's bands or a semimetal's gap on the k-mesh. They aren't statistical, and leave out the method's own error."}, "search": ["the learned potential PET-MAD, with D3's dispersion, relaxed 32 placings, and has a work of separation of 0.84 J/m² for this one", "Ca₃SnO(100) is made neutral by a partly filled outer plane, and ends, before relaxing and in 2 cells of its face, in Ca₂O, Ca₂Sn₂ at 2.4 Å", "PbS ends, before relaxing and in one cell of its face, in PbS, PbS at 3.0 Å"], "other_endings": [], "bonding": "shortest distance across 2.38 Å (Pb–O, the film's atom first); contacts within 1.17 times their covalent radii and 0.7 Å of both atoms' shortest: Pb–O 1.1 per nm² at 2.38 Å, S–Ca 5.4 per nm² at 2.72–3.20 Å, Pb–Ca 3.2 per nm² at 3.26–3.41 Å", "structure": {"cell_A": [[0.0, 9.618, 0.0], [-9.618, 0.0, 0.0], [0.0, 0.0, 60.48]], "symbols": "Ca Ca O Ca Sn Ca Sn Ca Ca O Ca Ca O Ca Sn Ca Sn Ca Ca O Ca Ca O Ca Sn Ca Sn Ca Ca O Ca Ca O Ca Sn Ca Sn Ca Ca O Ca Ca O Ca Sn Ca Sn Ca Ca O Ca Ca O Ca Sn Ca Sn Ca Ca O Ca Ca O Ca Sn Ca Sn Ca Ca O Ca Ca O Ca Sn Ca Sn Ca Ca O Ca Ca O Ca Sn Ca Sn Ca Ca O Ca Ca O Ca Sn Ca Sn Ca Ca O Pb S Pb S Pb S Pb S Pb S Pb S Pb S Pb S Pb S Pb S Pb S Pb S Pb S Pb S Pb S Pb S Pb S Pb S Pb S Pb S Pb S Pb S Pb S Pb S Pb S Pb S Pb S Pb S Pb S Pb S Pb S Pb S Pb S Pb S Pb S Pb S Pb S Pb S Pb S Pb S", "substrate_atoms": 100, "positions_from_the_learned_potential_A": [[-0.24, 2.4, 6.85], [-2.87, 9.61, 6.82], [-2.35, 2.41, 6.8], [-2.69, 2.4, 9.09], [-0.01, 0.0, 8.93], [-6.95, 2.4, 9.03], [-4.83, 9.62, 9.26], [-0.01, 2.41, 11.37], [-2.39, 0.0, 11.49], [-2.39, 2.4, 11.52], [-4.81, 2.41, 11.58], [-7.23, 0.0, 11.45], [-7.23, 2.4, 11.44], [-2.4, 2.4, 13.88], [0.0, 0.0, 13.88], [-7.21, 2.4, 13.88], [-4.81, 0.0, 13.88], [0.0, 2.4, 16.28], [-2.4, 0.0, 16.28], [-2.4, 2.4, 16.28], [-4.81, 2.4, 16.28], [-7.21, 0.0, 16.28], [-7.21, 2.4, 16.28], [-2.4, 2.4, 18.69], [0.0, 0.0, 18.69], [-7.21, 2.4, 18.69], [-4.81, 0.0, 18.69], [0.0, 2.4, 21.09], [-2.4, 0.0, 21.09], [-2.4, 2.4, 21.09], [-4.81, 2.4, 21.09], [-7.21, 0.0, 21.09], [-7.21, 2.4, 21.09], [-2.4, 2.4, 23.5], [0.0, 0.0, 23.5], [-7.21, 2.4, 23.5], [-4.81, 0.0, 23.5], [-0.02, 2.41, 25.82], [-2.43, 0.02, 25.93], [-2.42, 2.41, 25.93], [-4.81, 2.42, 26.05], [-7.18, 0.01, 25.88], [-7.21, 2.41, 25.86], [-2.19, 2.41, 28.43], [-0.04, 9.6, 28.08], [-7.53, 2.36, 28.35], [-4.75, 0.01, 28.35], [-5.18, 2.14, 30.66], [-7.87, 9.41, 30.67], [-7.36, 2.43, 30.6], [-0.24, 7.21, 6.85], [-2.87, 4.8, 6.82], [-2.35, 7.22, 6.8], [-2.69, 7.21, 9.09], [-0.01, 4.81, 8.93], [-6.95, 7.21, 9.03], [-4.83, 4.81, 9.26], [-0.01, 7.22, 11.37], [-2.39, 4.81, 11.49], [-2.39, 7.21, 11.52], [-4.81, 7.21, 11.58], [-7.23, 4.81, 11.45], [-7.23, 7.21, 11.44], [-2.4, 7.21, 13.88], [0.0, 4.81, 13.88], [-7.21, 7.21, 13.88], [-4.81, 4.81, 13.88], [0.0, 7.21, 16.28], [-2.4, 4.81, 16.28], [-2.4, 7.21, 16.28], [-4.81, 7.21, 16.28], [-7.21, 4.81, 16.28], [-7.21, 7.21, 16.28], [-2.4, 7.21, 18.69], [0.0, 4.81, 18.69], [-7.21, 7.21, 18.69], [-4.81, 4.81, 18.69], [0.0, 7.21, 21.09], [-2.4, 4.81, 21.09], [-2.4, 7.21, 21.09], [-4.81, 7.21, 21.09], [-7.21, 4.81, 21.09], [-7.21, 7.21, 21.09], [-2.4, 7.21, 23.5], [0.0, 4.81, 23.5], [-7.21, 7.21, 23.5], [-4.81, 4.81, 23.5], [-0.0, 7.21, 25.8], [-2.42, 4.8, 25.95], [-2.41, 7.2, 25.93], [-4.8, 7.2, 26.01], [-7.19, 4.79, 25.92], [-7.19, 7.21, 25.85], [-2.15, 7.23, 28.34], [-0.04, 4.84, 28.16], [-7.4, 7.25, 28.27], [-4.77, 4.76, 28.46], [-4.91, 7.31, 30.54], [-7.51, 4.88, 30.5], [-7.07, 7.24, 30.54], [-3.81, 6.81, 53.68], [-6.66, 7.77, 53.67], [-6.68, 7.78, 50.92], [-3.78, 6.81, 50.94], [-3.8, 6.82, 47.79], [-6.68, 7.78, 47.79], [-6.68, 7.78, 44.84], [-3.8, 6.82, 44.84], [-3.8, 6.82, 41.88], [-6.68, 7.78, 41.88], [-6.68, 7.78, 38.92], [-3.8, 6.82, 38.92], [-3.75, 6.85, 36.01], [-6.64, 7.81, 36.04], [-6.88, 7.59, 33.3], [-3.72, 6.73, 33.01], [-9.58, 8.74, 53.68], [-2.81, 0.07, 53.67], [-2.83, 0.08, 50.92], [-9.56, 8.74, 50.94], [-9.57, 8.74, 47.79], [-2.83, 0.09, 47.79], [-2.83, 0.09, 44.84], [-9.57, 8.74, 44.84], [-9.57, 8.74, 41.88], [-2.83, 0.09, 41.88], [-2.83, 0.09, 38.92], [-9.57, 8.74, 38.92], [-9.57, 8.78, 35.94], [-2.77, 0.09, 35.7], [-2.66, 0.16, 32.94], [-9.54, 8.64, 32.92], [-1.88, 2.97, 53.68], [-4.73, 3.92, 53.67], [-4.75, 3.93, 50.92], [-1.86, 2.97, 50.94], [-1.87, 2.97, 47.79], [-4.76, 3.94, 47.79], [-4.76, 3.94, 44.84], [-1.87, 2.97, 44.84], [-1.87, 2.97, 41.88], [-4.76, 3.94, 41.88], [-4.76, 3.94, 38.92], [-1.87, 2.97, 38.92], [-1.82, 2.97, 35.87], [-4.69, 3.96, 35.82], [-4.5, 4.14, 33.13], [-1.99, 2.9, 32.92], [-7.65, 4.89, 53.68], [-0.89, 5.84, 53.67], [-0.9, 5.85, 50.92], [-7.63, 4.89, 50.94], [-7.64, 4.9, 47.79], [-0.91, 5.86, 47.79], [-0.91, 5.86, 44.84], [-7.64, 4.9, 44.84], [-7.64, 4.9, 41.88], [-0.91, 5.86, 41.88], [-0.91, 5.86, 38.92], [-7.64, 4.9, 38.92], [-7.7, 4.82, 36.08], [-0.89, 5.85, 35.72], [-0.89, 5.89, 32.89], [-7.72, 4.81, 33.2], [-5.73, 1.04, 53.68], [-8.58, 2.0, 53.67], [-8.6, 2.01, 50.92], [-5.71, 1.04, 50.94], [-5.72, 1.05, 47.79], [-8.6, 2.01, 47.79], [-8.6, 2.01, 44.84], [-5.72, 1.05, 44.84], [-5.72, 1.05, 41.88], [-8.6, 2.01, 41.88], [-8.6, 2.01, 38.92], [-5.72, 1.05, 38.92], [-5.76, 1.02, 35.94], [-8.54, 2.0, 35.9], [-8.37, 2.21, 32.82], [-5.79, 0.67, 32.92]], "relaxed_positions_A": [[-0.24, 2.4, 6.85], [-2.87, 9.61, 6.82], [-2.35, 2.41, 6.8], [-2.69, 2.4, 9.09], [-0.01, 0.0, 8.93], [-6.95, 2.4, 9.03], [-4.83, 9.62, 9.26], [-0.01, 2.41, 11.37], [-2.39, 0.0, 11.49], [-2.39, 2.4, 11.52], [-4.81, 2.41, 11.58], [-7.23, 0.0, 11.45], [-7.23, 2.4, 11.44], [-2.4, 2.4, 13.88], [0.0, 0.0, 13.88], [-7.21, 2.4, 13.88], [-4.81, 0.0, 13.88], [0.0, 2.4, 16.28], [-2.4, 0.0, 16.28], [-2.4, 2.4, 16.28], [-4.81, 2.4, 16.28], [-7.21, 0.0, 16.28], [-7.21, 2.4, 16.28], [-2.4, 2.4, 18.69], [0.0, 0.0, 18.69], [-7.21, 2.4, 18.69], [-4.81, 0.0, 18.69], [0.0, 2.4, 21.09], [-2.4, 0.0, 21.09], [-2.4, 2.4, 21.09], [-4.81, 2.4, 21.09], [-7.21, 0.0, 21.09], [-7.21, 2.4, 21.09], [-2.4, 2.4, 23.5], [0.0, 0.0, 23.5], [-7.21, 2.4, 23.5], [-4.81, 0.0, 23.5], [-0.02, 2.4, 25.81], [-2.43, 0.01, 25.9], [-2.41, 2.41, 25.91], [-4.81, 2.41, 26.03], [-7.19, 0.01, 25.87], [-7.22, 2.41, 25.87], [-2.19, 2.41, 28.4], [-0.04, 9.61, 28.06], [-7.54, 2.35, 28.33], [-4.77, -0.0, 28.32], [-5.16, 2.12, 30.59], [-7.87, 9.38, 30.63], [-7.34, 2.46, 30.58], [-0.24, 7.21, 6.85], [-2.87, 4.8, 6.82], [-2.35, 7.22, 6.8], [-2.69, 7.21, 9.09], [-0.01, 4.81, 8.93], [-6.95, 7.21, 9.03], [-4.83, 4.81, 9.26], [-0.01, 7.22, 11.37], [-2.39, 4.81, 11.49], [-2.39, 7.21, 11.52], [-4.81, 7.21, 11.58], [-7.23, 4.81, 11.45], [-7.23, 7.21, 11.44], [-2.4, 7.21, 13.88], [0.0, 4.81, 13.88], [-7.21, 7.21, 13.88], [-4.81, 4.81, 13.88], [0.0, 7.21, 16.28], [-2.4, 4.81, 16.28], [-2.4, 7.21, 16.28], [-4.81, 7.21, 16.28], [-7.21, 4.81, 16.28], [-7.21, 7.21, 16.28], [-2.4, 7.21, 18.69], [0.0, 4.81, 18.69], [-7.21, 7.21, 18.69], [-4.81, 4.81, 18.69], [0.0, 7.21, 21.09], [-2.4, 4.81, 21.09], [-2.4, 7.21, 21.09], [-4.81, 7.21, 21.09], [-7.21, 4.81, 21.09], [-7.21, 7.21, 21.09], [-2.4, 7.21, 23.5], [0.0, 4.81, 23.5], [-7.21, 7.21, 23.5], [-4.81, 4.81, 23.5], [-0.01, 7.22, 25.8], [-2.42, 4.8, 25.93], [-2.41, 7.21, 25.9], [-4.79, 7.2, 25.98], [-7.2, 4.79, 25.91], [-7.19, 7.21, 25.86], [-2.15, 7.23, 28.31], [-0.03, 4.84, 28.13], [-7.4, 7.25, 28.25], [-4.77, 4.75, 28.44], [-4.88, 7.3, 30.46], [-7.48, 4.89, 30.44], [-7.05, 7.25, 30.53], [-3.78, 6.79, 53.63], [-6.63, 7.75, 53.62], [-6.65, 7.76, 50.87], [-3.76, 6.79, 50.89], [-3.77, 6.8, 47.74], [-6.66, 7.76, 47.74], [-6.66, 7.76, 44.79], [-3.77, 6.8, 44.79], [-3.77, 6.8, 41.83], [-6.66, 7.76, 41.83], [-6.66, 7.76, 38.87], [-3.77, 6.8, 38.87], [-3.7, 6.84, 35.94], [-6.66, 7.8, 36.01], [-6.82, 7.6, 33.25], [-3.73, 6.76, 32.97], [-9.55, 8.72, 53.63], [-2.79, 0.05, 53.62], [-2.8, 0.06, 50.87], [-9.53, 8.72, 50.89], [-9.54, 8.72, 47.74], [-2.81, 0.07, 47.74], [-2.81, 0.07, 44.79], [-9.54, 8.72, 44.79], [-9.54, 8.72, 41.83], [-2.81, 0.07, 41.83], [-2.81, 0.07, 38.87], [-9.54, 8.72, 38.87], [-9.55, 8.76, 35.88], [-2.77, 0.07, 35.72], [-2.62, 0.15, 32.92], [-9.52, 8.61, 32.92], [-1.86, 2.95, 53.63], [-4.71, 3.9, 53.62], [-4.73, 3.91, 50.87], [-1.84, 2.95, 50.89], [-1.85, 2.95, 47.74], [-4.73, 3.91, 47.74], [-4.73, 3.91, 44.79], [-1.85, 2.95, 44.79], [-1.85, 2.95, 41.83], [-4.73, 3.91, 41.83], [-4.73, 3.91, 38.87], [-1.85, 2.95, 38.87], [-1.81, 2.99, 35.81], [-4.7, 3.95, 35.82], [-4.5, 4.15, 33.06], [-2.0, 2.92, 32.89], [-7.63, 4.87, 53.63], [-0.86, 5.82, 53.62], [-0.88, 5.83, 50.87], [-7.61, 4.87, 50.89], [-7.62, 4.88, 47.74], [-0.89, 5.84, 47.74], [-0.89, 5.84, 44.79], [-7.62, 4.88, 44.79], [-7.62, 4.88, 41.83], [-0.89, 5.84, 41.83], [-0.89, 5.84, 38.87], [-7.62, 4.88, 38.87], [-7.69, 4.8, 36.01], [-0.9, 5.84, 35.75], [-0.89, 5.88, 32.74], [-7.75, 4.81, 33.15], [-5.71, 1.02, 53.63], [-8.56, 1.98, 53.62], [-8.58, 1.99, 50.87], [-5.68, 1.02, 50.89], [-5.7, 1.03, 47.74], [-8.58, 1.99, 47.74], [-8.58, 1.99, 44.79], [-5.7, 1.03, 44.79], [-5.7, 1.03, 41.83], [-8.58, 1.99, 41.83], [-8.58, 1.99, 38.87], [-5.7, 1.03, 38.87], [-5.74, 1.03, 35.85], [-8.53, 1.99, 35.88], [-8.39, 2.22, 32.7], [-5.83, 0.7, 32.9]], "largest_force_eV_per_A": 0.043}, "notes_on_the_results": {"warnings": ["Ca₃SnO's bare levels, and so the dipole, are those of its partly filled plane, and may be far from a real surface's. So may the line-up, where the crystals hardly bond.", "Spin–orbit coupling may close or invert PbS's gap, so its edges may be out by a few tenths of an eV.", "The comparison with measurements had no search of the whole zone, and took every spin–orbit shift from r²SCAN, so it doesn't test how the edges of Ca₃SnO and PbS are found here."], "why_null": "Values of valence_offset_eV, conduction_offset_eV, interface_dipole_eV and alignment that aren't known to be sound are left out."}, "run_times": ["structure search with the learned potential PET-MAD and D3 (180 atoms): 303 s on 16 vCPUs (AMD EPYC).", "r²SCAN+rVV10 potentials and edges of a bulk crystal in our DFT code, 2 runs (2 to 5 atoms): 4 to 5 s each on 16 vCPUs (AMD EPYC).", "HSE06 band edges of a bulk crystal in our DFT code, 2 runs (2 to 5 atoms): 8 s each on 16 vCPUs (AMD EPYC).", "r²SCAN+rVV10 relaxation of a slab in our DFT code, 3 runs (80 to 180 atoms): 37 to 766 s each on 16 vCPUs (AMD EPYC, Intel Xeon).", "r²SCAN+rVV10 single point of a slab in our DFT code, 3 runs (80 to 180 atoms): 32 to 277 s each on 16 vCPUs (AMD EPYC).", "HSE06 band edges of Ca₃SnO, at listed points and over the zone, in our DFT code (5 atoms): 8 s on 16 vCPUs (Intel Xeon).", "HSE06 band edges of Ca₃SnO over the zone, without and with spin–orbit coupling, each started from r²SCAN, in our DFT code (5 atoms): 51 s on 16 vCPUs (Intel Xeon).", "HSE06 band edges of PbS, at listed points and over the zone, in our DFT code (2 atoms): 9 s on 16 vCPUs (AMD EPYC).", "HSE06 band edges of PbS over the zone, without and with spin–orbit coupling, each started from r²SCAN, in our DFT code (2 atoms): 54 s on 16 vCPUs (Intel Xeon)."]}